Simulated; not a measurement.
{"series": "On surfaces of HfO₂ that end in a halide, a metal atom takes 2 PMe₃", "what_changes": "the face or the site", "about": "These values are gathered from the members' own records, and the series may have further members that aren't given here. A pair of members is compared in the methods that have both. The methods disagree on it if two put it in opposite orders, each by more than any stated margin, and it's otherwise too close to tell if one is within that margin. Signs are counted likewise. A percentage is null where the mean size is within the margin. Agreement between methods doesn't show that they're right.", "quantities": [{"quantity": "the energy to take up the last ligand, in eV", "methods_and_checks": ["A model of a step in thermal atomic layer etching. Materials and reagents are varied systematically, so this pair needn't be a known or workable etch. Each value is the energy of its equation's right side less the left, so a large positive one is a very unfavourable step. What isn't in square brackets is a gas. Each gas is the one written molecule, though some would condense or form dimers, as those of Al and Ga do strongly. Plane-wave PAW DFT, with no zero-point terms. Learned potentials proposed the structures, r²SCAN+rVV10 converged them, and any other method is a single point on those. RPBE has no dispersion term, so can put a state that dispersion binds, as it does a large adsorbed molecule, far too high. This sort of step hasn't been checked against measurements on surfaces. With two or more ligands on the atom, one search alone can miss a far lower form. "], "members": [{"member": "amorphous HfO₂ with 6.7 F per nm²", "note": "[Hf with 1 PMe₃] + PMe₃ → [Hf with 2 PMe₃]. It starts from a rebuilt surface, 0.21 eV below the prepared one in r²SCAN+rVV10, in which the Hf atom has 5 F and 1 O as neighbours. An O and an F beside that atom have traded sites. With 1 PMe₃, 1 of the surface's own O has changed site. That state's energy includes this, on which the methods can differ much. PMe₃ is trimethylphosphine. By a learned potential, the surface with 2 PMe₃ on its Hf atom is metastable by about 0.5 eV. The whole face can rebuild to a lower form. Its own record lists a doubt.", "r²SCAN+rVV10": -0.67, "HSE06-D3(BJ)": -0.92, "rev-vdW-DF2": -0.74, "RPBE": -0.42, "ωB97M-V": -0.6}, {"member": "chlorinated monoclinic HfO₂(-111), with 9.2 Cl per nm²", "note": "One of its states wasn't found as a sound minimum, though it may have one."}, {"member": "fluorinated monoclinic HfO₂(-111), with 18.3 F per nm²", "note": "[Hf with 1 PMe₃] + PMe₃ → [Hf with 2 PMe₃]. It starts from a rebuilt surface, 1.19 eV below the prepared one in r²SCAN+rVV10, in which the Hf atom has already come out onto the surface, 6.3 Å from its site, and has 6 F as neighbours. An O and an F have also traded sites 8 Å from that atom, which gives 0.2 eV of that gain. With 1 PMe₃, 1 of the surface's own O has changed site. That state's energy includes this, on which the methods can differ much. With 1 PMe₃, the Hf atom has moved 6.6 Å from its place in the rebuilt surface. With 2 PMe₃, 1 of the surface's own O has changed site. That state's energy includes this, on which the methods can differ much. PMe₃ is trimethylphosphine. By a learned potential, the surface with 1 PMe₃ on its Hf atom is metastable by about 0.6 eV. The whole face can rebuild to a lower form. Its own record lists a doubt.", "r²SCAN+rVV10": -1.3, "HSE06-D3(BJ)": -1.37, "rev-vdW-DF2": -1.12, "RPBE": -0.38, "ωB97M-V": -1.2}], "agreement": {"margin": 0.03, "all methods but RPBE": {"on_each_member's_sign": {"agree": 2, "disagree": 0}, "on_each_pair's_order": {"agree": 1, "disagree": 0}}, "all methods": {"on_each_member's_sign": {"agree": 2, "disagree": 0}, "on_each_pair's_order": {"agree": 0, "disagree": 1}}, "HSE06-D3(BJ) against r²SCAN+rVV10": {"on_each_member's_sign": {"agree": 2, "disagree": 0}, "on_each_pair's_order": {"agree": 1, "disagree": 0}, "mean_difference": -0.16, "mean_absolute_difference_as_percent_of_the_mean_size": 16.2, "mean_absolute_difference_in_changes_between_members_as_percent_of_their_mean_size": 28.6}, "rev-vdW-DF2 against r²SCAN+rVV10": {"on_each_member's_sign": {"agree": 2, "disagree": 0}, "on_each_pair's_order": {"agree": 1, "disagree": 0}, "mean_difference": 0.055, "mean_absolute_difference_as_percent_of_the_mean_size": 12.7, "mean_absolute_difference_in_changes_between_members_as_percent_of_their_mean_size": 39.7}, "ωB97M-V against r²SCAN+rVV10": {"on_each_member's_sign": {"agree": 2, "disagree": 0}, "on_each_pair's_order": {"agree": 1, "disagree": 0}, "mean_difference": 0.085, "mean_absolute_difference_as_percent_of_the_mean_size": 8.6, "mean_absolute_difference_in_changes_between_members_as_percent_of_their_mean_size": 4.8}, "RPBE against r²SCAN+rVV10": {"on_each_member's_sign": {"agree": 2, "disagree": 0}, "on_each_pair's_order": {"agree": 0, "disagree": 1}, "mean_difference": 0.585, "mean_absolute_difference_as_percent_of_the_mean_size": 59.4, "mean_absolute_difference_in_changes_between_members_as_percent_of_their_mean_size": 106.3}}}, {"quantity": "the energy for the atom to leave with its ligands, in eV", "methods_and_checks": ["A model of a step in thermal atomic layer etching. Materials and reagents are varied systematically, so this pair needn't be a known or workable etch. Each value is the energy of its equation's right side less the left, so a large positive one is a very unfavourable step. What isn't in square brackets is a gas. Each gas is the one written molecule, though some would condense or form dimers, as those of Al and Ga do strongly. Plane-wave PAW DFT, with no zero-point terms. Learned potentials proposed the structures, r²SCAN+rVV10 converged them, and any other method is a single point on those. RPBE has no dispersion term, so can put a state that dispersion binds, as it does a large adsorbed molecule, far too high. This sort of step hasn't been checked against measurements on surfaces. With two or more ligands on the atom, one search alone can miss a far lower form. "], "members": [{"member": "amorphous HfO₂ with 6.7 F per nm²", "note": "[Hf with 2 PMe₃] → [vacancy] + HfF₄(PMe₃)₂. It starts from a rebuilt surface, 0.21 eV below the prepared one in r²SCAN+rVV10, in which the Hf atom has 5 F and 1 O as neighbours. An O and an F beside that atom have traded sites. Around the vacancy, 1 of the surface's own O has changed site. That state's energy includes this, on which the methods can differ much. By a learned potential, the surface with 2 PMe₃ on its Hf atom is metastable by about 0.5 eV. The whole face can rebuild to a lower form. Its own record lists a doubt.", "r²SCAN+rVV10": 4.59, "HSE06-D3(BJ)": 4.57, "rev-vdW-DF2": 3.71, "RPBE": 1.21, "ωB97M-V": 4.77}, {"member": "chlorinated monoclinic HfO₂(-111), with 9.2 Cl per nm²", "note": "One of its states wasn't found as a sound minimum, though it may have one."}, {"member": "fluorinated monoclinic HfO₂(-111), with 18.3 F per nm²", "note": "[Hf with 2 PMe₃] → [vacancy] + HfF₄(PMe₃)₂. It starts from a rebuilt surface, 1.19 eV below the prepared one in r²SCAN+rVV10, in which the Hf atom has already come out onto the surface, 6.3 Å from its site, and has 6 F as neighbours. An O and an F have also traded sites 8 Å from that atom, which gives 0.2 eV of that gain. With 2 PMe₃, 1 of the surface's own O has changed site. That state's energy includes this, on which the methods can differ much. The whole face can rebuild to a lower form. Its own record lists a doubt.", "r²SCAN+rVV10": 4.02, "HSE06-D3(BJ)": 3.91, "rev-vdW-DF2": 3.13, "RPBE": 0.57, "ωB97M-V": 4.09}], "agreement": {"margin": 0.03, "all methods but RPBE": {"on_each_member's_sign": {"agree": 2, "disagree": 0}, "on_each_pair's_order": {"agree": 1, "disagree": 0}}, "all methods": {"on_each_member's_sign": {"agree": 2, "disagree": 0}, "on_each_pair's_order": {"agree": 1, "disagree": 0}}, "HSE06-D3(BJ) against r²SCAN+rVV10": {"on_each_member's_sign": {"agree": 2, "disagree": 0}, "on_each_pair's_order": {"agree": 1, "disagree": 0}, "mean_difference": -0.065, "mean_absolute_difference_as_percent_of_the_mean_size": 1.5, "mean_absolute_difference_in_changes_between_members_as_percent_of_their_mean_size": 15.8}, "rev-vdW-DF2 against r²SCAN+rVV10": {"on_each_member's_sign": {"agree": 2, "disagree": 0}, "on_each_pair's_order": {"agree": 1, "disagree": 0}, "mean_difference": -0.885, "mean_absolute_difference_as_percent_of_the_mean_size": 20.6, "mean_absolute_difference_in_changes_between_members_as_percent_of_their_mean_size": 1.8}, "ωB97M-V against r²SCAN+rVV10": {"on_each_member's_sign": {"agree": 2, "disagree": 0}, "on_each_pair's_order": {"agree": 1, "disagree": 0}, "mean_difference": 0.125, "mean_absolute_difference_as_percent_of_the_mean_size": 2.9, "mean_absolute_difference_in_changes_between_members_as_percent_of_their_mean_size": 19.3}, "RPBE against r²SCAN+rVV10": {"on_each_member's_sign": {"agree": 2, "disagree": 0}, "on_each_pair's_order": {"agree": 1, "disagree": 0}, "mean_difference": -3.42, "mean_absolute_difference_as_percent_of_the_mean_size": 79.3, "mean_absolute_difference_in_changes_between_members_as_percent_of_their_mean_size": 12.3}}}, {"quantity": "the energy of the whole removal from this site, in eV", "methods_and_checks": ["A model of a step in thermal atomic layer etching. Materials and reagents are varied systematically, so this pair needn't be a known or workable etch. Each value is the energy of its equation's right side less the left, so a large positive one is a very unfavourable step. What isn't in square brackets is a gas. Each gas is the one written molecule, though some would condense or form dimers, as those of Al and Ga do strongly. Plane-wave PAW DFT, with no zero-point terms. Learned potentials proposed the structures, r²SCAN+rVV10 converged them, and any other method is a single point on those. RPBE has no dispersion term, so can put a state that dispersion binds, as it does a large adsorbed molecule, far too high. This sort of step hasn't been checked against measurements on surfaces. With two or more ligands on the atom, one search alone can miss a far lower form. "], "members": [{"member": "amorphous HfO₂ with 6.7 F per nm²", "note": "[surface] + 2 PMe₃ → [vacancy] + HfF₄(PMe₃)₂. It starts from a rebuilt surface, 0.21 eV below the prepared one in r²SCAN+rVV10, in which the Hf atom has 5 F and 1 O as neighbours. An O and an F beside that atom have traded sites. Around the vacancy, 1 of the surface's own O has changed site. That state's energy includes this, on which the methods can differ much. The whole face can rebuild to a lower form. Its own record lists a doubt.", "r²SCAN+rVV10": 2.75, "HSE06-D3(BJ)": 2.53, "rev-vdW-DF2": 2.13, "RPBE": 1.21, "ωB97M-V": 2.97}, {"member": "chlorinated monoclinic HfO₂(-111), with 9.2 Cl per nm²", "note": "[surface] + 2 PMe₃ → [vacancy] + HfCl₄(PMe₃)₂. It starts from a rebuilt surface, 0.76 eV below the prepared one in r²SCAN+rVV10, in which the Hf atom has already come out onto the surface, 3.2 Å from its site, and has 5 Cl and 1 O as neighbours. Some O and Cl have also changed sites. Around the vacancy, 1 of the surface's own O has changed site. That state's energy includes this, on which the methods can differ much. Its own record lists a doubt.", "r²SCAN+rVV10": 0.18, "HSE06-D3(BJ)": 0.35, "rev-vdW-DF2": 0.02, "ωB97M-V": 0.44}, {"member": "fluorinated monoclinic HfO₂(-111), with 18.3 F per nm²", "note": "[surface] + 2 PMe₃ → [vacancy] + HfF₄(PMe₃)₂. It starts from a rebuilt surface, 1.19 eV below the prepared one in r²SCAN+rVV10, in which the Hf atom has already come out onto the surface, 6.3 Å from its site, and has 6 F as neighbours. An O and an F have also traded sites 8 Å from that atom, which gives 0.2 eV of that gain. The whole face can rebuild to a lower form. Its own record lists a doubt.", "r²SCAN+rVV10": 1.0, "HSE06-D3(BJ)": 0.86, "rev-vdW-DF2": 0.68, "RPBE": 0.27, "ωB97M-V": 1.17}]}]}